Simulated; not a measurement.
{"series": "Selective deposition: each precursor on a layer of BuCCH [1-hexyne] on amorphous HfO₂ with 6.7 OH per nm²", "what_changes": "the precursor", "about": "These values are gathered from the members' own records, and the series may have further members that aren't given here. A pair of members is compared in the methods that have both. The methods disagree on it if two put it in opposite orders, each by more than any stated margin, and it's otherwise too close to tell if one is within that margin. Signs are counted likewise. A percentage is null where the mean size is within the margin. Agreement between methods doesn't show that they're right.", "quantities": [{"quantity": "the whole precursor's adsorption energy on the full layer, in eV", "methods_and_checks": ["Plane-wave PAW DFT on slabs in the DFT code. Learned potentials proposed the structures, r²SCAN+rVV10 converged them, and any other method is a single point on those. Energies have no zero-point terms. Each member has the fastest of its searched reactions, by transition-state theory at 250 °C and 10 Pa, so the sort can change along the series. A product can fall back until its by-product leaves, or until a further step uses it up, which is assumed to take a second. An H atom that splits off an arriving molecule on a metal is assumed not to return. The layer is one packing in a small periodic cell, on an ideal slab, and a missing molecule repeats in every cell. A real layer has a range of gaps, and boundaries and dirt, and can spread aside to make room. A co-reactant can also change it, as by hydrolysing a silane's remaining ligands. So these numbers don't say whether a real film grows. No barrier in a layer has been checked against a measurement. Forty cases on layers were searched again, from another seed and with twice the effort. In r²SCAN+rVV10, 76 bound states moved by 0.06 eV on average (5% of the binding), and three were lower by 0.2 to 0.9 eV. 126 reactions' tops moved by 0.15 eV (13% of their mean distance from the gas's level): 12 were lower by 0.2 to 1.3 eV, and 14 higher by 0.2 to 1.0. So the fastest rate at 250 °C moved over a hundredfold on 17 of 75 faces. Both searches share their potentials and their rules for sites, and can miss the same path. These are calculated steps on ideal slabs, and no forecast of whether or where a film grows, even where the methods agree. A rule that we built on such steps called 22 of 50 published cases of selective deposition rightly (44%), where always saying “no selectivity” gets 25."], "members": [{"member": "Hf(NMe₂)₄ [tetrakis(dimethylamido)hafnium]", "r²SCAN+rVV10": -0.79, "rev-vdW-DF2": -0.69, "optB88-vdW": -1.07, "HSE06-D3(BJ)": -0.78, "ωB97M-V": -0.88}, {"member": "HfCl₄ [hafnium tetrachloride]", "r²SCAN+rVV10": -0.47, "rev-vdW-DF2": -0.37, "optB88-vdW": -0.63, "HSE06-D3(BJ)": -0.52, "ωB97M-V": -0.51}]}, {"quantity": "the energy of the fastest reaction's top on the full layer, from the reactants, in eV"}, {"quantity": "the whole precursor's adsorption energy on the layer with one molecule missing, in eV", "methods_and_checks": ["Plane-wave PAW DFT on slabs in the DFT code. Learned potentials proposed the structures, r²SCAN+rVV10 converged them, and any other method is a single point on those. Energies have no zero-point terms. Each member has the fastest of its searched reactions, by transition-state theory at 250 °C and 10 Pa, so the sort can change along the series. A product can fall back until its by-product leaves, or until a further step uses it up, which is assumed to take a second. An H atom that splits off an arriving molecule on a metal is assumed not to return. The layer is one packing in a small periodic cell, on an ideal slab, and a missing molecule repeats in every cell. A real layer has a range of gaps, and boundaries and dirt, and can spread aside to make room. A co-reactant can also change it, as by hydrolysing a silane's remaining ligands. So these numbers don't say whether a real film grows. No barrier in a layer has been checked against a measurement. Forty cases on layers were searched again, from another seed and with twice the effort. In r²SCAN+rVV10, 76 bound states moved by 0.06 eV on average (5% of the binding), and three were lower by 0.2 to 0.9 eV. 126 reactions' tops moved by 0.15 eV (13% of their mean distance from the gas's level): 12 were lower by 0.2 to 1.3 eV, and 14 higher by 0.2 to 1.0. So the fastest rate at 250 °C moved over a hundredfold on 17 of 75 faces. Both searches share their potentials and their rules for sites, and can miss the same path. These are calculated steps on ideal slabs, and no forecast of whether or where a film grows, even where the methods agree. A rule that we built on such steps called 22 of 50 published cases of selective deposition rightly (44%), where always saying “no selectivity” gets 25."], "members": [{"member": "Hf(NMe₂)₄ [tetrakis(dimethylamido)hafnium]", "r²SCAN+rVV10": -0.83, "rev-vdW-DF2": -0.69, "optB88-vdW": -1.14, "HSE06-D3(BJ)": -0.83, "ωB97M-V": -1.0}, {"member": "HfCl₄ [hafnium tetrachloride]", "note": "It binds more strongly beyond a barrier to its entry.", "r²SCAN+rVV10": -0.6, "rev-vdW-DF2": -0.51, "optB88-vdW": -0.78, "HSE06-D3(BJ)": -0.69, "ωB97M-V": -0.69}]}, {"quantity": "the energy of the fastest reaction's top on the layer with one molecule missing, from the reactants, in eV"}]}